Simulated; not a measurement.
{"series": "Ordered monolayers: R–OH → RO* + ½ H₂; bare Cu(100); 4.51 molecules per nm²", "what_changes": "the tail", "about": "These values are gathered from the members' own records, and the series may have further members that aren't given here. A pair of members is compared in the methods that have both. The methods disagree on it if two put it in opposite orders, each by more than any stated margin, and it's otherwise too close to tell if one is within that margin. Signs are counted likewise. A percentage is null where the mean size is within the margin. Agreement between methods doesn't show that they're right.", "quantities": [{"quantity": "the energy of the equation, per molecule, in eV", "methods_and_checks": ["Plane-wave PAW DFT in VASP 6.6.1, at 0 K with no vibrations. rev-vdW-DF2 relaxed the structures, and r²SCAN+rVV10, optB88-vdW and BEEF-vdW are single points on those. These calculations missed our marks against measured monolayers, as their changes of work function are off by 69 to 87%, mostly too negative, and their energies are unchecked. A second, harder search of 55 random layers found a packing over 0.1 eV lower for 3 of them, by up to 0.3 eV (16%). It moved their changes of work function, which depend strongly on the packing, by about 0.14 eV (12%) on average, and by up to 1.6 eV."], "members": [{"member": "R = butyl", "rev-vdW-DF2": -0.7, "r²SCAN+rVV10": -0.9, "optB88-vdW": -0.89, "BEEF-vdW": -0.37}, {"member": "R = phenyl", "rev-vdW-DF2": -0.75, "r²SCAN+rVV10": -0.99, "optB88-vdW": -0.96, "BEEF-vdW": -0.37}, {"member": "R = octyl", "rev-vdW-DF2": -1.02, "r²SCAN+rVV10": -1.23, "optB88-vdW": -1.34, "BEEF-vdW": -0.65}, {"member": "R = dodecyl", "rev-vdW-DF2": -1.38, "r²SCAN+rVV10": -1.58, "optB88-vdW": -1.83, "BEEF-vdW": -0.96}, {"member": "R = octadecyl", "rev-vdW-DF2": -1.89, "r²SCAN+rVV10": -2.09, "optB88-vdW": -2.56, "BEEF-vdW": -1.36}], "agreement": {"margin": 0.1, "all methods": {"on_each_member's_sign": {"agree": 5, "disagree": 0}, "on_each_pair's_order": {"agree": 9, "disagree": 0, "too_close_to_tell": 1}}, "r²SCAN+rVV10 against rev-vdW-DF2": {"on_each_member's_sign": {"agree": 5, "disagree": 0}, "on_each_pair's_order": {"agree": 9, "disagree": 0, "too_close_to_tell": 1}, "mean_difference": -0.21, "mean_absolute_difference_as_percent_of_the_mean_size": 18.3, "mean_absolute_difference_in_changes_between_members_as_percent_of_their_mean_size": 3.0}, "optB88-vdW against rev-vdW-DF2": {"on_each_member's_sign": {"agree": 5, "disagree": 0}, "on_each_pair's_order": {"agree": 9, "disagree": 0, "too_close_to_tell": 1}, "mean_difference": -0.368, "mean_absolute_difference_as_percent_of_the_mean_size": 32.1, "mean_absolute_difference_in_changes_between_members_as_percent_of_their_mean_size": 39.9}, "BEEF-vdW against rev-vdW-DF2": {"on_each_member's_sign": {"agree": 5, "disagree": 0}, "on_each_pair's_order": {"agree": 9, "disagree": 0, "too_close_to_tell": 1}, "mean_difference": 0.406, "mean_absolute_difference_as_percent_of_the_mean_size": 35.4, "mean_absolute_difference_in_changes_between_members_as_percent_of_their_mean_size": 15.0}}}, {"quantity": "the change of work function, in eV", "methods_and_checks": ["Plane-wave PAW DFT in VASP 6.6.1, at 0 K with no vibrations. rev-vdW-DF2 relaxed the structures, and r²SCAN+rVV10, optB88-vdW and BEEF-vdW are single points on those. These calculations missed our marks against measured monolayers, as their changes of work function are off by 69 to 87%, mostly too negative, and their energies are unchecked. A second, harder search of 55 random layers found a packing over 0.1 eV lower for 3 of them, by up to 0.3 eV (16%). It moved their changes of work function, which depend strongly on the packing, by about 0.14 eV (12%) on average, and by up to 1.6 eV."], "members": [{"member": "R = butyl", "rev-vdW-DF2": -1.17, "r²SCAN+rVV10": -1.17, "optB88-vdW": -1.14, "BEEF-vdW": -1.0}, {"member": "R = phenyl", "rev-vdW-DF2": -0.33, "r²SCAN+rVV10": -0.3, "optB88-vdW": -0.3, "BEEF-vdW": -0.14}, {"member": "R = octyl", "rev-vdW-DF2": -1.53, "r²SCAN+rVV10": -1.54, "optB88-vdW": -1.48, "BEEF-vdW": -1.37}, {"member": "R = dodecyl", "rev-vdW-DF2": -1.15, "r²SCAN+rVV10": -1.14, "optB88-vdW": -1.1, "BEEF-vdW": -0.98}, {"member": "R = octadecyl", "rev-vdW-DF2": -1.52, "r²SCAN+rVV10": -1.52, "optB88-vdW": -1.49, "BEEF-vdW": -1.35}], "agreement": {"margin": 0.3, "all methods": {"on_each_member's_sign": {"agree": 4, "disagree": 0, "too_close_to_tell": 1}, "on_each_pair's_order": {"agree": 8, "disagree": 0, "too_close_to_tell": 2}}, "r²SCAN+rVV10 against rev-vdW-DF2": {"on_each_member's_sign": {"agree": 4, "disagree": 0, "too_close_to_tell": 1}, "on_each_pair's_order": {"agree": 8, "disagree": 0, "too_close_to_tell": 2}, "mean_difference": 0.006, "mean_absolute_difference_as_percent_of_the_mean_size": 0.9, "mean_absolute_difference_in_changes_between_members_as_percent_of_their_mean_size": 3.2}, "optB88-vdW against rev-vdW-DF2": {"on_each_member's_sign": {"agree": 4, "disagree": 0, "too_close_to_tell": 1}, "on_each_pair's_order": {"agree": 8, "disagree": 0, "too_close_to_tell": 2}, "mean_difference": 0.038, "mean_absolute_difference_as_percent_of_the_mean_size": 3.3, "mean_absolute_difference_in_changes_between_members_as_percent_of_their_mean_size": 2.2}, "BEEF-vdW against rev-vdW-DF2": {"on_each_member's_sign": {"agree": 4, "disagree": 0, "too_close_to_tell": 1}, "on_each_pair's_order": {"agree": 8, "disagree": 0, "too_close_to_tell": 2}, "mean_difference": 0.172, "mean_absolute_difference_as_percent_of_the_mean_size": 15.1, "mean_absolute_difference_in_changes_between_members_as_percent_of_their_mean_size": 2.2}}}]}